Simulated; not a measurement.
{"formula": "Lu5Y3O12", "space_group": "I2_12_12_1", "property": "infrared spectrum", "method": {"name": "r²SCAN, from the harmonic vibrations at Γ and the Born charges", "program": "dft", "known_error": "In our tests of r²SCAN on 200 measured infrared and Raman lines of 41 crystals, half of the frequencies were within 1.6% and nine in ten within 7%, soft ones worst, but no intensity was compared with a measurement."}, "notes": ["By symmetry, the optical modes are 27A, seen in Raman spectra alone; and 30B1 + 30B2 + 30B3, seen in both Raman and infrared spectra.", "Only a few kinds of bond are examined in naming a mode's motion, so it may also stretch others.", "The lines are at their harmonic, transverse frequencies. Stability away from Γ wasn't calculated. Intensities are areas, averaged over directions and for a mole of the formula as it's written. A relative one has the largest as 100, and is null where symmetry forbids the line. Brackets give the direction of the field that is absorbed. Only the main shares of the kinetic energy are given.", "The remaining notes are on the crystal's structure and ground state.", "The gap in r²SCAN is typically 20 to 30% too narrow, by our tests."], "caution": "Some of these results are doubtful; see the notes after them.", "structure": {"cell": {"a": 10.451, "b": 10.452, "c": 10.448}, "sites": [["Lu", "4a", 0.2169, 0, 0.25], ["Lu", "4a", 0.7183, 0, 0.25], ["Lu", "4b", 0.25, 0.7181, 0], ["Lu", "4c", 0, 0.25, 0.2828], ["Lu", "4c", 0, 0.25, 0.7809], ["Y", "4b", 0.25, 0.2187, 0], ["Y", "8d", -0.0003, 0.4983, 0.501], ["O", "8d", 0.0966, 0.141, 0.1317], ["O", "8d", 0.1002, 0.3556, 0.6301], ["O", "8d", 0.1302, 0.0993, 0.8552], ["O", "8d", 0.1306, 0.4003, 0.357], ["O", "8d", 0.1412, 0.3717, 0.8986], ["O", "8d", 0.1436, 0.1307, 0.4006]], "relaxed_in": "r²SCAN", "starting_structure": "a guess, made by putting other elements into another crystal's structure, and relaxing or resizing it with learned potentials"}, "values": {"infrared_active_lines": 90, "strongest_line_cm-1": 280, "its_intensity_km_per_mol": 2230, "total_intensity_km_per_mol": 15496, "highest_polar_longitudinal_frequency_cm-1": 621, "lines": [{"frequency_cm-1": 97, "symmetry": "B2 (∥ b)", "relative_intensity": 0, "raman_active": true, "kinetic_energy": "Lu 94%"}, {"frequency_cm-1": 97, "symmetry": "A", "relative_intensity": null, "raman_active": true, "kinetic_energy": "Y 48%, Lu 46%"}, {"frequency_cm-1": 98, "symmetry": "B3 (∥ a)", "relative_intensity": 0, "raman_active": true, "kinetic_energy": "Lu 77%, Y 18%"}, {"frequency_cm-1": 99, "symmetry": "B3 (∥ a)", "relative_intensity": 0, "raman_active": true, "kinetic_energy": "Lu 89%"}, {"frequency_cm-1": 100, "symmetry": "B1 (∥ c)", "relative_intensity": 0, "raman_active": true, "kinetic_energy": "Lu 84%"}, {"frequency_cm-1": 100, "symmetry": "B2 (∥ b)", "relative_intensity": 0, "raman_active": true, "kinetic_energy": "Lu 72%, Y 22%"}, {"frequency_cm-1": 102, "symmetry": "B3 (∥ a)", "relative_intensity": 0, "raman_active": true, "kinetic_energy": "Lu 88%"}, {"frequency_cm-1": 103, "symmetry": "B1 (∥ c)", "relative_intensity": 0, "raman_active": true, "kinetic_energy": "Lu 84%"}, {"frequency_cm-1": 105, "symmetry": "A", "relative_intensity": null, "raman_active": true, "kinetic_energy": "Lu 77%, Y 18%"}, {"frequency_cm-1": 105, "symmetry": "B2 (∥ b)", "relative_intensity": 0, "raman_active": true, "kinetic_energy": "Lu 88%"}, {"frequency_cm-1": 108, "symmetry": "A", "relative_intensity": null, "raman_active": true, "kinetic_energy": "Lu 77%, Y 18%"}, {"frequency_cm-1": 110, "symmetry": "B1 (∥ c)", "relative_intensity": 0, "raman_active": true, "kinetic_energy": "Lu 47%, Y 46%"}, {"frequency_cm-1": 121, "symmetry": "A", "relative_intensity": null, "raman_active": true, "kinetic_energy": "Lu 77%, Y 17%"}, {"frequency_cm-1": 126, "symmetry": "B1 (∥ c)", "relative_intensity": 0, "raman_active": true, "kinetic_energy": "Lu 84%"}, {"frequency_cm-1": 127, "symmetry": "B2 (∥ b)", "relative_intensity": 0, "raman_active": true, "kinetic_energy": "Lu 85%"}, {"frequency_cm-1": 132, "symmetry": "B3 (∥ a)", "relative_intensity": 0, "raman_active": true, "kinetic_energy": "Lu 93%"}, {"frequency_cm-1": 133, "symmetry": "B2 (∥ b)", "relative_intensity": 0, "raman_active": true, "kinetic_energy": "Lu 94%"}, {"frequency_cm-1": 133, "symmetry": "B1 (∥ c)", "relative_intensity": 0, "raman_active": true, "kinetic_energy": "Lu 90%"}, {"frequency_cm-1": 136, "symmetry": "B1 (∥ c)", "relative_intensity": 0, "raman_active": true, "kinetic_energy": "Lu 95%"}, {"frequency_cm-1": 136, "symmetry": "B3 (∥ a)", "relative_intensity": 0, "raman_active": true, "kinetic_energy": "Lu 78%, Y 18%"}, {"frequency_cm-1": 140, "symmetry": "B2 (∥ b)", "relative_intensity": 0, "raman_active": true, "kinetic_energy": "Lu 84%"}, {"frequency_cm-1": 141, "symmetry": "B2 (∥ b)", "relative_intensity": 0, "raman_active": true, "kinetic_energy": "Lu 53%, Y 45%"}, {"frequency_cm-1": 143, "symmetry": "B3 (∥ a)", "relative_intensity": 0, "raman_active": true, "kinetic_energy": "Y 51%, Lu 47%"}, {"frequency_cm-1": 144, "symmetry": "A", "relative_intensity": null, "raman_active": true, "kinetic_energy": "Lu 96%"}, {"frequency_cm-1": 147, "symmetry": "B1 (∥ c)", "relative_intensity": 0, "raman_active": true, "kinetic_energy": "Lu 52%, Y 46%"}, {"frequency_cm-1": 163, "symmetry": "A", "relative_intensity": null, "raman_active": true, "kinetic_energy": "Lu 49%, Y 45%"}, {"frequency_cm-1": 164, "symmetry": "B2 (∥ b)", "relative_intensity": 0, "raman_active": true, "kinetic_energy": "Y 55%, Lu 38%"}, {"frequency_cm-1": 164, "symmetry": "B3 (∥ a)", "relative_intensity": 0, "raman_active": true, "kinetic_energy": "Y 51%, Lu 45%"}, {"frequency_cm-1": 166, "symmetry": "B3 (∥ a)", "relative_intensity": 0, "raman_active": true, "kinetic_energy": "Lu 52%, Y 42%"}, {"frequency_cm-1": 168, "symmetry": "B1 (∥ c)", "relative_intensity": 0, "raman_active": true, "kinetic_energy": "Y 53%, Lu 41%"}, {"frequency_cm-1": 173, "symmetry": "B2 (∥ b)", "relative_intensity": 0, "raman_active": true, "kinetic_energy": "Lu 95%"}, {"frequency_cm-1": 174, "symmetry": "B3 (∥ a)", "relative_intensity": 0, "raman_active": true, "kinetic_energy": "Lu 61%, Y 32%"}, {"frequency_cm-1": 190, "symmetry": "B1 (∥ c)", "relative_intensity": 0, "raman_active": true, "kinetic_energy": "Lu 56%, Y 37%"}, {"frequency_cm-1": 194, "symmetry": "B2 (∥ b)", "relative_intensity": 0, "raman_active": true, "kinetic_energy": "Lu 49%, Y 43%"}, {"frequency_cm-1": 200, "symmetry": "B1 (∥ c)", "relative_intensity": 0, "raman_active": true, "kinetic_energy": "Y 66%, Lu 29%"}, {"frequency_cm-1": 201, "symmetry": "A", "relative_intensity": null, "raman_active": true, "kinetic_energy": "Y 61%, Lu 32%"}, {"frequency_cm-1": 204, "symmetry": "B3 (∥ a)", "relative_intensity": 1, "raman_active": true, "kinetic_energy": "Y 59%, Lu 30%"}, {"frequency_cm-1": 217, "symmetry": "B3 (∥ a)", "relative_intensity": 2, "raman_active": true, "kinetic_energy": "Y 66%, Lu 20%"}, {"frequency_cm-1": 220, "symmetry": "B2 (∥ b)", "relative_intensity": 0, "raman_active": true, "kinetic_energy": "Y 65%, Lu 21%"}, {"frequency_cm-1": 220, "symmetry": "A", "relative_intensity": null, "raman_active": true, "kinetic_energy": "Y 72%, Lu 19%"}, {"frequency_cm-1": 235, "symmetry": "B1 (∥ c)", "relative_intensity": 7, "raman_active": true, "kinetic_energy": "Y 73%, O 21%"}, {"frequency_cm-1": 235, "symmetry": "A", "relative_intensity": null, "raman_active": true, "kinetic_energy": "Y 84%"}, {"frequency_cm-1": 251, "symmetry": "B1 (∥ c)", "relative_intensity": 7, "raman_active": true, "kinetic_energy": "Y 48%, Lu 40%"}, {"frequency_cm-1": 257, "symmetry": "B2 (∥ b)", "relative_intensity": 2, "raman_active": true, "kinetic_energy": "Y 65%, Lu 28%"}, {"frequency_cm-1": 261, "symmetry": "B3 (∥ a)", "relative_intensity": 0, "raman_active": true, "kinetic_energy": "Y 69%, Lu 25%"}, {"frequency_cm-1": 280, "symmetry": "B2 (∥ b)", "relative_intensity": 100, "raman_active": true, "kinetic_energy": "O 85%", "motion": "stretches Lu–O"}, {"frequency_cm-1": 284, "symmetry": "B3 (∥ a)", "relative_intensity": 95, "raman_active": true, "kinetic_energy": "O 84%", "motion": "stretches Lu–O"}, {"frequency_cm-1": 289, "symmetry": "B1 (∥ c)", "relative_intensity": 87, "raman_active": true, "kinetic_energy": "O 75%, Y 21%", "motion": "stretches Lu–O"}, {"frequency_cm-1": 309, "symmetry": "B1 (∥ c)", "relative_intensity": 1, "raman_active": true, "kinetic_energy": "O 97%", "motion": "stretches Lu–O"}, {"frequency_cm-1": 310, "symmetry": "B3 (∥ a)", "relative_intensity": 1, "raman_active": true, "kinetic_energy": "O 96%", "motion": "stretches Lu–O"}, {"frequency_cm-1": 312, "symmetry": "B2 (∥ b)", "relative_intensity": 1, "raman_active": true, "kinetic_energy": "O 97%", "motion": "stretches Lu–O"}, {"frequency_cm-1": 315, "symmetry": "A", "relative_intensity": null, "raman_active": true, "kinetic_energy": "O 95%", "motion": "stretches Y–O"}, {"frequency_cm-1": 317, "symmetry": "B2 (∥ b)", "relative_intensity": 0, "raman_active": true, "kinetic_energy": "O 98%", "motion": "stretches Lu–O"}, {"frequency_cm-1": 321, "symmetry": "B3 (∥ a)", "relative_intensity": 0, "raman_active": true, "kinetic_energy": "O 95%", "motion": "stretches Lu–O"}, {"frequency_cm-1": 322, "symmetry": "B3 (∥ a)", "relative_intensity": 4, "raman_active": true, "kinetic_energy": "O 85%", "motion": "stretches Lu–O and Y–O"}, {"frequency_cm-1": 323, "symmetry": "B1 (∥ c)", "relative_intensity": 0, "raman_active": true, "kinetic_energy": "O 87%"}, {"frequency_cm-1": 324, "symmetry": "B2 (∥ b)", "relative_intensity": 1, "raman_active": true, "kinetic_energy": "O 89%", "motion": "stretches Y–O and Lu–O"}, {"frequency_cm-1": 325, "symmetry": "B1 (∥ c)", "relative_intensity": 3, "raman_active": true, "kinetic_energy": "O 94%"}, {"frequency_cm-1": 329, "symmetry": "A", "relative_intensity": null, "raman_active": true, "kinetic_energy": "O 99%", "motion": "stretches Lu–O"}, {"frequency_cm-1": 332, "symmetry": "B2 (∥ b)", "relative_intensity": 28, "raman_active": true, "kinetic_energy": "O 91%", "motion": "stretches Lu–O and Y–O"}, {"frequency_cm-1": 333, "symmetry": "B3 (∥ a)", "relative_intensity": 35, "raman_active": true, "kinetic_energy": "O 93%"}, {"frequency_cm-1": 335, "symmetry": "A", "relative_intensity": null, "raman_active": true, "kinetic_energy": "O 98%", "motion": "stretches Lu–O and Y–O"}, {"frequency_cm-1": 337, "symmetry": "B1 (∥ c)", "relative_intensity": 35, "raman_active": true, "kinetic_energy": "O 91%", "motion": "stretches Y–O and Lu–O"}, {"frequency_cm-1": 355, "symmetry": "B3 (∥ a)", "relative_intensity": 0, "raman_active": true, "kinetic_energy": "O 97%", "motion": "stretches Lu–O and Y–O"}, {"frequency_cm-1": 355, "symmetry": "B2 (∥ b)", "relative_intensity": 0, "raman_active": true, "kinetic_energy": "O 98%", "motion": "stretches Lu–O"}, {"frequency_cm-1": 356, "symmetry": "B1 (∥ c)", "relative_intensity": 0, "raman_active": true, "kinetic_energy": "O 98%", "motion": "stretches Lu–O and Y–O"}, {"frequency_cm-1": 356, "symmetry": "B3 (∥ a)", "relative_intensity": 3, "raman_active": true, "kinetic_energy": "O 97%", "motion": "stretches Lu–O"}, {"frequency_cm-1": 358, "symmetry": "B1 (∥ c)", "relative_intensity": 1, "raman_active": true, "kinetic_energy": "O 98%"}, {"frequency_cm-1": 358, "symmetry": "B2 (∥ b)", "relative_intensity": 0, "raman_active": true, "kinetic_energy": "O 98%", "motion": "stretches Lu–O and Y–O"}, {"frequency_cm-1": 360, "symmetry": "A", "relative_intensity": null, "raman_active": true, "kinetic_energy": "O 96%", "motion": "stretches Lu–O"}, {"frequency_cm-1": 366, "symmetry": "A", "relative_intensity": null, "raman_active": true, "kinetic_energy": "O 96%", "motion": "stretches Lu–O and Y–O"}, {"frequency_cm-1": 368, "symmetry": "A", "relative_intensity": null, "raman_active": true, "kinetic_energy": "O 96%", "motion": "stretches Lu–O"}, {"frequency_cm-1": 372, "symmetry": "B1 (∥ c)", "relative_intensity": 75, "raman_active": true, "kinetic_energy": "O 92%", "motion": "stretches Y–O"}, {"frequency_cm-1": 375, "symmetry": "B3 (∥ a)", "relative_intensity": 77, "raman_active": true, "kinetic_energy": "O 91%", "motion": "stretches Y–O"}, {"frequency_cm-1": 376, "symmetry": "B2 (∥ b)", "relative_intensity": 79, "raman_active": true, "kinetic_energy": "O 91%", "motion": "stretches Y–O"}, {"frequency_cm-1": 384, "symmetry": "B2 (∥ b)", "relative_intensity": 4, "raman_active": true, "kinetic_energy": "O 96%", "motion": "stretches Lu–O"}, {"frequency_cm-1": 388, "symmetry": "A", "relative_intensity": null, "raman_active": true, "kinetic_energy": "O 97%", "motion": "stretches Y–O and Lu–O"}, {"frequency_cm-1": 389, "symmetry": "B1 (∥ c)", "relative_intensity": 0, "raman_active": true, "kinetic_energy": "O 96%", "motion": "stretches Lu–O and Y–O"}, {"frequency_cm-1": 389, "symmetry": "B3 (∥ a)", "relative_intensity": 0, "raman_active": true, "kinetic_energy": "O 95%", "motion": "stretches Y–O and Lu–O"}, {"frequency_cm-1": 393, "symmetry": "A", "relative_intensity": null, "raman_active": true, "kinetic_energy": "O 96%", "motion": "stretches Y–O"}, {"frequency_cm-1": 402, "symmetry": "A", "relative_intensity": null, "raman_active": true, "kinetic_energy": "O 93%", "motion": "stretches Y–O"}, {"frequency_cm-1": 408, "symmetry": "A", "relative_intensity": null, "raman_active": true, "kinetic_energy": "O 93%", "motion": "stretches Y–O"}, {"frequency_cm-1": 408, "symmetry": "B2 (∥ b)", "relative_intensity": 0, "raman_active": true, "kinetic_energy": "O 97%", "motion": "stretches Lu–O"}, {"frequency_cm-1": 409, "symmetry": "B1 (∥ c)", "relative_intensity": 0, "raman_active": true, "kinetic_energy": "O 97%", "motion": "stretches Lu–O"}, {"frequency_cm-1": 410, "symmetry": "B3 (∥ a)", "relative_intensity": 0, "raman_active": true, "kinetic_energy": "O 98%", "motion": "stretches Lu–O"}, {"frequency_cm-1": 419, "symmetry": "B2 (∥ b)", "relative_intensity": 2, "raman_active": true, "kinetic_energy": "O 99%", "motion": "stretches Lu–O"}, {"frequency_cm-1": 420, "symmetry": "B1 (∥ c)", "relative_intensity": 3, "raman_active": true, "kinetic_energy": "O 99%", "motion": "stretches Lu–O"}, {"frequency_cm-1": 422, "symmetry": "B3 (∥ a)", "relative_intensity": 2, "raman_active": true, "kinetic_energy": "O 99%", "motion": "stretches Y–O and Lu–O"}, {"frequency_cm-1": 437, "symmetry": "A", "relative_intensity": null, "raman_active": true, "kinetic_energy": "O 98%", "motion": "stretches Lu–O"}, {"frequency_cm-1": 443, "symmetry": "B1 (∥ c)", "relative_intensity": 0, "raman_active": true, "kinetic_energy": "O 98%", "motion": "stretches Lu–O"}, {"frequency_cm-1": 444, "symmetry": "B2 (∥ b)", "relative_intensity": 0, "raman_active": true, "kinetic_energy": "O 97%", "motion": "stretches Lu–O"}, {"frequency_cm-1": 445, "symmetry": "B3 (∥ a)", "relative_intensity": 0, "raman_active": true, "kinetic_energy": "O 98%", "motion": "stretches Lu–O and Y–O"}, {"frequency_cm-1": 453, "symmetry": "A", "relative_intensity": null, "raman_active": true, "kinetic_energy": "O 96%", "motion": "stretches Lu–O"}, {"frequency_cm-1": 470, "symmetry": "B2 (∥ b)", "relative_intensity": 1, "raman_active": true, "kinetic_energy": "O 98%", "motion": "stretches Lu–O"}, {"frequency_cm-1": 474, "symmetry": "B1 (∥ c)", "relative_intensity": 3, "raman_active": true, "kinetic_energy": "O 98%", "motion": "stretches Y–O and Lu–O"}, {"frequency_cm-1": 474, "symmetry": "B3 (∥ a)", "relative_intensity": 1, "raman_active": true, "kinetic_energy": "O 98%", "motion": "stretches Y–O and Lu–O"}, {"frequency_cm-1": 482, "symmetry": "B2 (∥ b)", "relative_intensity": 0, "raman_active": true, "kinetic_energy": "O 99%", "motion": "stretches Lu–O"}, {"frequency_cm-1": 483, "symmetry": "B1 (∥ c)", "relative_intensity": 0, "raman_active": true, "kinetic_energy": "O 99%", "motion": "stretches Lu–O"}, {"frequency_cm-1": 484, "symmetry": "B3 (∥ a)", "relative_intensity": 0, "raman_active": true, "kinetic_energy": "O 99%", "motion": "stretches Lu–O"}, {"frequency_cm-1": 501, "symmetry": "B1 (∥ c)", "relative_intensity": 0, "raman_active": true, "kinetic_energy": "O 99%", "motion": "stretches Lu–O"}, {"frequency_cm-1": 503, "symmetry": "B3 (∥ a)", "relative_intensity": 0, "raman_active": true, "kinetic_energy": "O 99%", "motion": "stretches Lu–O"}, {"frequency_cm-1": 504, "symmetry": "B2 (∥ b)", "relative_intensity": 0, "raman_active": true, "kinetic_energy": "O 99%", "motion": "stretches Lu–O"}, {"frequency_cm-1": 522, "symmetry": "A", "relative_intensity": null, "raman_active": true, "kinetic_energy": "O 97%", "motion": "stretches Lu–O"}, {"frequency_cm-1": 535, "symmetry": "B2 (∥ b)", "relative_intensity": 0, "raman_active": true, "kinetic_energy": "O 98%", "motion": "stretches Y–O"}, {"frequency_cm-1": 538, "symmetry": "B1 (∥ c)", "relative_intensity": 0, "raman_active": true, "kinetic_energy": "O 97%", "motion": "stretches Y–O and Lu–O"}, {"frequency_cm-1": 541, "symmetry": "B3 (∥ a)", "relative_intensity": 0, "raman_active": true, "kinetic_energy": "O 98%", "motion": "stretches Lu–O and Y–O"}, {"frequency_cm-1": 567, "symmetry": "B3 (∥ a)", "relative_intensity": 8, "raman_active": true, "kinetic_energy": "O 96%", "motion": "stretches Lu–O"}, {"frequency_cm-1": 568, "symmetry": "B2 (∥ b)", "relative_intensity": 10, "raman_active": true, "kinetic_energy": "O 96%", "motion": "stretches Lu–O and Y–O"}, {"frequency_cm-1": 571, "symmetry": "B1 (∥ c)", "relative_intensity": 9, "raman_active": true, "kinetic_energy": "O 95%", "motion": "stretches Lu–O"}, {"frequency_cm-1": 577, "symmetry": "A", "relative_intensity": null, "raman_active": true, "kinetic_energy": "O 100%", "motion": "stretches Y–O"}, {"frequency_cm-1": 585, "symmetry": "A", "relative_intensity": null, "raman_active": true, "kinetic_energy": "O 100%", "motion": "stretches Lu–O"}, {"frequency_cm-1": 587, "symmetry": "A", "relative_intensity": null, "raman_active": true, "kinetic_energy": "O 100%", "motion": "stretches Lu–O"}, {"frequency_cm-1": 598, "symmetry": "A", "relative_intensity": null, "raman_active": true, "kinetic_energy": "O 96%", "motion": "stretches Lu–O"}, {"frequency_cm-1": 600, "symmetry": "A", "relative_intensity": null, "raman_active": true, "kinetic_energy": "O 97%", "motion": "stretches Lu–O"}, {"frequency_cm-1": 602, "symmetry": "B3 (∥ a)", "relative_intensity": 0, "raman_active": true, "kinetic_energy": "O 98%", "motion": "stretches Lu–O"}, {"frequency_cm-1": 605, "symmetry": "B2 (∥ b)", "relative_intensity": 0, "raman_active": true, "kinetic_energy": "O 98%", "motion": "stretches Lu–O and Y–O"}, {"frequency_cm-1": 605, "symmetry": "B1 (∥ c)", "relative_intensity": 0, "raman_active": true, "kinetic_energy": "O 97%", "motion": "stretches Lu–O"}]}, "ground_state": {"method": "r²SCAN", "program": "dft", "energy_above_hull_meV_per_atom": 2, "magnetic_order": "none"}, "notes_on_the_results": {"notes": ["The second strongest line, at 284 cm⁻¹, is 95% as strong as the strongest, so a small error could make them change places.", "The Born charges, as means over directions and each element's atoms, are 3.54 for Lu, 3.76 for Y and −2.42 for O. A line's dipole needn't follow from the mean Born charges, since their principal values run from 2.94 to 4.27 for Y."]}, "run_times": {"this_property": ["r²SCAN DFPT Γ-point phonons, permittivity and Born charges with their ground state (40 atoms, 3×3×3 k-mesh, further k-points of its own for the field's response): 6.0 min on 16 vCPUs (AMD EPYC)."]}}